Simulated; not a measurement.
{"reaction": "MoH3Cl2 + BH3 → MoH4Cl + BH2Cl", "what": "Exchange of ligands in the gas: Cl on Mo changes places with H on the B of BH3.", "about": "One reaction of two uncharged molecules in the gas. The first is a precursor for atomic layer or chemical vapour deposition, a fragment of one or the product of its earlier exchanges, and the other a co-reactant, etchant, by-product or radical that it may meet. Such reactions run where doses overlap, and are only analogues of those on a surface. The reaction was listed by rule, so the same pair may react faster in another way, and its molecules may never have been made. Each is taken as a monomer, though some, such as BH3 and many of Al's, dimerise. Formulas show which atoms are joined, and no multiple bonds.", "method": {"program": "PySCF 2.15.1, in Gaussian basis sets with density fitting. Elements beyond Kr have scalar-relativistic core potentials, and lighter ones no relativity.", "search": "The learned potential OrbMol-v2 searched each molecule's shapes, conformers and spins. It sought the path from random guesses with the bonds half made, and by drawing the free molecules together, and followed each saddle down on both sides. Isomers of one complex are taken to interconvert freely.", "structures": "The lowest few forms of each molecule and the lowest path's saddles were relaxed in ωB97X-D3(BJ), in def2-TZVP with def2-SVP on C and H. So were that path's intermediates, and the reactants' complex and the deepest one where the potential binds them by over 34 kJ/mol, in one whole spin. That functional also gave the harmonic vibrations (by finite differences), the dipoles, the Mayer bond orders and the Hirshfeld charges, whose free atoms are spherical, spin-restricted Hartree–Fock ones. A structure that is marked as repeated is ωB97X-V's instead, as are its vibrations.", "energies": "Single points on those structures in def2-TZVPD, with no counterpoise correction. ωB97M-V is the main method, and each molecule has the spin that is lowest in it. Open shells are unrestricted, and so is a singlet saddle, pair's complex or molecule with a partly filled d shell, where ωB97X-D3(BJ) finds that lower. Those states were tested for stability only in that functional, from which the others start. The d⁰ molecules of Cr, Ru and Os were tested too, unless a doubt says otherwise, but are taken as open shells only where all four functionals prefer that by 8 kJ/mol or more, since exact exchange favours it. Other singlet molecules are restricted and untested. r²SCAN has no exact exchange, and usually puts barriers too low. Spin–orbit coupling is left out, but for the levels of free O, OH and halogen atoms, which are from separate first-order PBE0 runs in our DFT code.", "CCSD(T)": "On restricted Hartree–Fock orbitals with a frozen core, in def2-TZVPP, plus MP2's change on going to def2-QZVPP. It isn't extrapolated to a complete basis. Transition metals' outer s and p shells, and the d shells of Ga to Br and In to I, are correlated in these valence bases with no counterpoise correction, which overbinds their saddles and complexes (by up to 26 kJ/mol, or 39%, in a few tests in MP2).", "thermal_terms": "Ideal gases at 1 bar, of rigid rotors with unscaled harmonic vibrations, each in one conformer. The entropy of modes under about 100 cm⁻¹ is damped by Grimme's formula. All the methods share these terms.", "rates": "Transition-state theory from the free reactants over each saddle, with Eckart's tunnelling. That is in series with their meeting, as hard spheres 5 Å across, and with the products' parting, by detailed balance with such a meeting (or for a single product, with its falling apart at kT/h). They're forward rates, in the limit of high pressure, with any complex in a steady state. An error of 10 kJ/mol changes one eightfold at 300 °C. The shared entropies' error can be tenfold too, and isn't in the spread."}, "known_errors": ["Against measurements on small molecules, ωB97M-V missed three of our five marks. Its reaction enthalpies are off by 7 kJ/mol on average (8%) in 27 cases with no transition metal, which passed, and by 20 (24%) in 14 with one, which missed. Its 16 rates of abstraction are off threefold on average, which passed. Its 12 other rates are off twentyfold, and their changes between like cases by 106%, which missed. The worst are its only two of transition metals: Ti(NMe2)4 with NH3 is ten million times too slow, for no known reason, and Fe(CO)4 with H2, which changes spin, 20,000 times too fast. Its 20 activation energies are off by 7 kJ/mol (42%), which missed. In that order CCSD(T), which lacks that Ti case, is off by 6%, 16%, elevenfold, eightfold and 21%. Four more cases have no calculated rate. Nearly all the rates are of silanes and germanes, and none is of Mo, W, Ru, Rh or Ir, nor of an exchange between centres, a silylation, an addition to an oxo or a transfer of O.", "In 47 random cases with a rate, most of them small, a separate search from other random starts gave one over ten times higher in 1 (2%), by 300,000 times, and over ten times lower in 2.", "DFT refines only the potential's lowest saddle for a stage, unless that fails. "], "molecules": {"MoH3Cl2": {"spin": "doublet", "reacting_bonds": ["Mo–Cl 2.22 Å, order 1.10"], "charges_e": ["Mo +0.53"], "dipole_D": 0.46, "symmetry_number": 2}, "BH3": {"spin": "singlet", "reacting_bonds": ["B–H 1.20 Å, order 0.98"], "charges_e": ["B +0.18"], "dipole_D": 0.0, "symmetry_number": 6}, "MoH4Cl": {"spin": "doublet", "reacting_bonds": ["Mo–H 1.64 Å, order 0.92"], "charges_e": ["Mo +0.52"], "dipole_D": 0.76, "symmetry_number": 1}, "BH2Cl": {"spin": "singlet", "reacting_bonds": ["B–Cl 1.74 Å, order 1.32"], "charges_e": ["B +0.17"], "dipole_D": 0.64, "symmetry_number": 2}}, "reaction_enthalpy_at_298_K_kJ_mol": {"ωB97M-V": 52.6, "PW6B95-D3(BJ)": 56.1, "PBE0-D3(BJ)": 52.5, "r²SCAN-D4": 56.1, "CCSD(T)": 60.5, "range": "8.0 kJ/mol, 14% of their mean size", "signs": "agree"}, "of_which_zero_point_kJ_mol": 0.0, "reaction_entropy_at_298_K_J_mol_K": 14.4, "ωB97M-V_reaction_free_energy_at_1_bar_kJ_mol": {"100 °C": 47.0, "200 °C": 45.4, "300 °C": 43.7, "400 °C": 42.0}, "paths": [{"whole_spin": "doublet", "tries": 64, "path": "The lowest found. A lower one may exist.", "stages": [{"repeated": "So it was repeated in ωB97X-V, which gave any structure and vibrations here.", "no_barrier": "On the potential the free reactants can fall together into the products' complex with no barrier. ωB97X-V single points at 23 places on that approach, from +2 to -115 kJ/mol over those molecules in their lowest spins (with the zero of the first run), show none over 4 kJ/mol, though one between two of them wouldn't show, and that functional and basis tend to bind more than ωB97M-V does."}]}], "rates": {"no_saddle": "The methods enter only by the reaction's free energy, so their agreement says nothing of the rate's error.", "°C": [100, 200, 300, 400], "log10_rate_constant_cm3_per_molecule_and_s": {"ωB97M-V": [-16.0, -14.4, -13.3, -12.6], "PW6B95-D3(BJ)": [-16.5, -14.8, -13.6, -12.8], "PBE0-D3(BJ)": [-16.0, -14.4, -13.3, -12.6], "r²SCAN-D4": [-16.5, -14.8, -13.6, -12.8], "CCSD(T)": [-17.1, -15.3, -14.0, -13.2], "range": [1.1, 0.9, 0.7, 0.6]}, "ωB97M-V_log10_chance_per_collision": [-6.8, -5.2, -4.2, -3.5], "ωB97M-V_limited_at_300_°C_by": "the products' parting, so this is only a ceiling, and the need to line up can make the real rate far lower"}, "doubts": ["Some of these results are doubtful; see the notes after them."], "notes_on_the_results": {"doubts": ["In DFT a doublet complex of the two, or a descent from their saddle, relaxed to a form with a new H–H bond, which isn't listed. So the pair may lose H2 instead of giving these products."]}, "run_times": ["search over shapes, conformers and spins, with the learned potential OrbMol-v2, 4 runs (4 to 6 atoms): 10 to 36 s each on 4 vCPUs (AMD EPYC, Intel Xeon).", "ωB97X-D3(BJ) relaxations and vibrations, and single points in four functionals, in PySCF, 4 runs (6 atoms): 419 to 592 s each on 16 vCPUs (AMD EPYC, Intel Xeon).", "search for forms with the ligands in other places, with the learned potential OrbMol-v2, 2 runs (6 atoms): 21 to 27 s each on 4 vCPUs (AMD EPYC).", "ωB97X-D3(BJ) relaxations and vibrations, and single points in four functionals, in PySCF, 2 runs (4 atoms): 14 to 18 s each on 4 vCPUs (AMD EPYC).", "search for a reaction's path, with the learned potential OrbMol-v2 (10 atoms): 115 s on 16 vCPUs (Intel Xeon).", "ωB97X-D3(BJ) single points along a path, and a saddle search from its top, in PySCF (10 atoms): 1,876 s on 8 vCPUs (AMD EPYC).", "ωB97X-V single points along a path, in PySCF (10 atoms): 2,075 s on 16 vCPUs (AMD EPYC).", "ωB97X-D3(BJ) relaxation of a complex, in PySCF (10 atoms): 674 s on 8 vCPUs (AMD EPYC).", "CCSD(T) in a triple-zeta basis, and MP2 in that and a quadruple-zeta one, in PySCF, 2 runs (6 atoms): 306 to 633 s each on 8 vCPUs (AMD EPYC).", "CCSD(T) in a triple-zeta basis, and MP2 in that and a quadruple-zeta one, in PySCF, 2 runs (4 atoms): 5 to 42 s each on 4 vCPUs (AMD EPYC)."]}